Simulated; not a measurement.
{"formula": "RaCl2", "space_group": "Fm-3m", "property": "Bader charges", "method": {"name": "r²SCAN+rVV10, with Bader's analysis of the density", "program": "our DFT code", "known_error": "In our tests on over 100 crystals, our DFT code's and VASP's mean charges of an element differed by 0.01 e in the median, and by about 0.3 e at most, in perchlorates, where our DFT code's match a calculation with all the electrons."}, "notes": ["A Bader charge is not an oxidation state: in a salt it's usually smaller, and in an alloy it also counts how the atoms share the space.", "Our own script averages the atoms' charges, and gives any maximum of the density on a bond between two like atoms of a non-metal or metalloid to those atoms.", "The values leave out spin–orbit coupling.", "The remaining notes are on the crystal's structure and ground state.", "Nearly all the compounds of Ra from which the hull is built are copies of like elements' compounds, so a missing competing phase is likelier than usual.", "The gap of a halide in r²SCAN+rVV10 is typically 25 to 35% too narrow, by our tests."], "caution": "The crystal's structure or ground state is in some doubt; see the notes after the results.", "values": {"mean_charges_e": {"Ra": 1.66, "Cl": -0.83}, "mean_basin_volumes_Å3": {"Ra": 30.7, "Cl": 34.0}}, "structure": {"cell": {"a": 7.476}, "sites": [["Ra", "4a", 0, 0, 0], ["Cl", "8c", 0.25, 0.25, 0.25]], "relaxed_in": "r²SCAN+rVV10", "starting_structure": "a guess, made by putting other elements into another crystal's structure, with its cell estimated from like compounds, by learned potentials and a fit to DFT's volumes"}, "ground_state": {"method": "r²SCAN+rVV10", "program": "our DFT code", "energy_above_hull_meV_per_atom": 15, "magnetic_order": "none"}, "notes_on_the_results": {"notes": ["The basins leave out 6% of the cell, where the density is under 0.001 electrons per bohr³.", "The remaining notes are on the crystal's structure and ground state.", "The crystal lies 15 meV per atom above another structure of this formula, one built by analogy with a form of BaCl₂, in space group Pnma."]}, "run_times": {"this_property": ["Our DFT code, r²SCAN+rVV10 single point with Bader charges (3 atoms, 7×7×7 k-mesh): 9 s on 4 vCPUs (Intel Xeon)."]}}